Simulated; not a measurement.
{"material": "amorphous Si₁₈Ge₁₂Te₃₉.₉Se₃₀.₁", "family": "chalcogenide glasses", "design": {"Ge": 12, "As": 0, "Sb": 0, "Si": 18, "Ga": 0, "chalcogens": {"Te": 57, "Se": 43}}, "nominal_atomic_percent": {"Si": 18, "Ge": 12, "Te": 39.9, "Se": 30.1}, "method": "One small cell of this glass, which a learned potential quenched from the melt. r²SCAN-D3 in the DFT code relaxed the atoms without spin, in a cell whose volume the potential had set, and HSE06 was run on the result. A gap lies between a cell's highest filled and lowest empty levels at Γ. The gap without tail states leaves about four orbitals per hundred atoms out of each band. The formation energy is from the elements' crystals, with no correction. The quench is many orders of magnitude faster than any real melt's, and the glass has no hydrogen or pores, so a deposited film may be denser or lighter. This composition may crystallise or unmix when it is really melted. In tests r²SCAN-D3 lowered the potential's resting cells by 20 to 75 meV/atom, so the potential's structures are approximate.", "check_against_measurements": "None of these values has been checked against measurements.", "atoms_in_the_cell": {"Ge": 9, "Se": 24, "Si": 14, "Te": 31}, "shows_crystalline_order": false, "formation_energy_ev_per_atom": -0.11, "r2scan_gap_ev": 0.803, "r2scan_gap_without_tail_states_ev": 1.3, "hse06_gap_ev": 1.174, "hse06_gap_without_tail_states_ev": 1.764, "relaxation": {"converged": true, "steps": 19, "energy_change_ev": -1.904, "largest_force_left_ev_per_angstrom": 0.051}, "structure_from_the_learned_potential": {"cubic_cell_side_angstrom": 13.946, "positions_angstrom": {"Ge": [[10.737, 5.908, 4.392], [13.176, 13.426, 3.536], [9.024, 13.822, 10.653], [3.383, 6.338, 4.983], [13.363, 8.885, 5.199], [3.565, 10.56, 12.812], [3.797, 13.738, 3.562], [11.03, 11.234, 11.869], [1.843, 13.763, 11.635]], "Se": [[7.429, 7.745, 11.752], [5.47, 0.963, 4.83], [8.796, 5.945, 5.987], [0.667, 9.846, 7.018], [4.811, 12.273, 2.012], [8.573, 11.533, 10.021], [1.277, 1.345, 9.88], [2.741, 12.259, 5.116], [8.54, 13.522, 2.966], [4.636, 3.273, 10.092], [5.885, 11.083, 12.524], [2.165, 1.318, 2.67], [3.773, 0.522, 12.869], [10.675, 13.685, 12.304], [10.389, 7.986, 3.063], [12.185, 12.171, 8.69], [7.057, 0.828, 11.595], [7.802, 2.63, 8.292], [8.497, 5.528, 0.943], [11.709, 1.112, 4.638], [8.542, 2.914, 3.979], [9.18, 13.433, 6.93], [2.257, 3.701, 13.87], [9.661, 10.102, 13.622]], "Si": [[9.571, 8.203, 12.415], [9.992, 1.33, 3.173], [2.233, 1.444, 0.368], [6.221, 8.95, 13.276], [7.074, 1.328, 3.262], [6.219, 1.669, 9.643], [8.346, 7.257, 2.437], [6.306, 8.354, 5.622], [9.444, 1.056, 8.589], [13.273, 11.651, 6.718], [9.97, 11.701, 8.201], [7.267, 6.584, 4.445], [3.252, 1.911, 8.886], [10.181, 6.164, 13.446]], "Te": [[12.467, 6.698, 6.267], [13.292, 8.196, 11.954], [12.421, 3.94, 2.256], [6.843, 9.206, 1.794], [13.432, 10.683, 13.108], [2.473, 2.936, 6.684], [11.843, 11.144, 4.676], [7.793, 10.338, 5.293], [11.019, 8.423, 10.315], [2.194, 11.343, 10.723], [10.914, 2.04, 0.931], [0.756, 13.689, 5.951], [6.032, 1.843, 1.017], [2.569, 11.385, 1.15], [9.677, 4.35, 11.733], [0.101, 0.379, 13.492], [4.773, 13.881, 8.525], [3.832, 7.892, 13.263], [3.205, 7.076, 10.561], [12.572, 5.964, 0.291], [3.982, 8.886, 4.893], [2.661, 5.572, 7.398], [0.754, 8.521, 2.979], [4.433, 9.046, 9.123], [4.647, 4.241, 0.672], [5.448, 4.857, 4.284], [1.406, 5.887, 3.327], [11.163, 4.756, 9.439], [11.714, 2.176, 8.611], [9.691, 9.446, 7.118], [6.387, 7.441, 7.973]]}}, "structure_relaxed_by_dft": {"cubic_cell_side_angstrom": 13.946, "positions_angstrom": {"Ge": [[10.978, 6.23, 4.222], [13.291, 0.014, 3.161], [8.995, 13.797, 10.606], [3.622, 6.213, 5.133], [13.766, 9.042, 4.862], [3.416, 10.566, 12.833], [3.781, 13.76, 3.298], [10.987, 11.196, 11.87], [1.899, 13.689, 11.565]], "Se": [[7.379, 7.34, 12.025], [5.431, 0.921, 4.578], [9.152, 5.855, 5.986], [0.853, 10.209, 6.739], [4.682, 12.054, 2.004], [8.824, 11.503, 9.795], [1.335, 1.093, 9.676], [2.633, 12.399, 4.88], [8.317, 13.483, 2.492], [4.556, 3.197, 10.071], [5.794, 10.956, 12.707], [2.166, 1.345, 2.47], [3.789, 0.333, 12.899], [10.437, 13.591, 12.432], [10.124, 8.331, 3.01], [12.113, 12.302, 8.204], [6.932, 0.599, 11.501], [7.823, 2.898, 8.631], [8.641, 5.265, 1.356], [11.467, 0.674, 4.715], [8.502, 2.665, 4.089], [8.846, 13.808, 6.931], [2.529, 3.753, 13.739], [9.385, 10.122, 13.535]], "Si": [[9.521, 8.014, 12.706], [9.871, 1.099, 3.154], [2.238, 1.523, 0.174], [6.166, 8.77, 13.31], [6.981, 1.353, 2.98], [6.179, 1.644, 9.621], [8.259, 7.178, 2.574], [6.432, 8.357, 5.867], [9.401, 1.257, 8.669], [13.285, 11.833, 6.276], [9.848, 11.939, 7.791], [7.452, 6.579, 4.7], [3.273, 1.84, 8.757], [10.22, 5.977, 13.788]], "Te": [[12.395, 7.427, 6.228], [13.249, 8.176, 12.503], [12.51, 3.545, 2.48], [6.36, 8.703, 1.844], [13.233, 10.617, 13.831], [2.074, 3.142, 6.892], [12.39, 11.192, 3.987], [7.194, 10.699, 5.317], [11.113, 8.122, 10.693], [2.073, 11.231, 10.711], [11.027, 1.727, 1.03], [0.753, 13.937, 5.674], [6.176, 2.293, 0.796], [2.258, 11.324, 1.109], [9.519, 4.286, 12.0], [0.073, 0.594, 13.217], [4.889, 0.018, 8.182], [3.685, 7.904, 13.091], [3.418, 7.07, 10.372], [12.637, 5.683, 0.602], [4.059, 8.745, 5.167], [2.464, 5.802, 7.437], [1.273, 8.259, 2.828], [4.794, 9.07, 9.174], [4.318, 4.234, 1.643], [5.711, 4.716, 4.741], [1.683, 5.632, 3.429], [11.208, 4.769, 9.853], [11.717, 2.196, 8.87], [9.682, 9.996, 6.257], [6.973, 7.662, 8.248]]}}, "run_times": ["a learned potential's quench at 0.5 K/ps in LAMMPS, 4 melts to a run, 4 runs (399 to 401 atoms): 3,980 to 7,188 s each on 4 vCPUs (AMD EPYC, Intel Xeon).", "a learned potential's quench of 6 small cells in LAMMPS (80 atoms): 195 s on 4 vCPUs (AMD EPYC).", "r²SCAN-D3 relaxation, 6 runs (78 to 81 atoms): 187 to 409 s each on 16 vCPUs (AMD EPYC, Intel Xeon).", "r²SCAN-D3 single point, 6 runs (78 to 81 atoms): 9 to 17 s each on 16 vCPUs (AMD EPYC).", "HSE06 single point, 6 runs (78 to 81 atoms): 42 to 107 s each on 16 vCPUs (AMD EPYC, Intel Xeon)."]}